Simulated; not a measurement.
{"material": "amorphous As₂₈S₇₂", "family": "chalcogenide glasses", "design": {"Ge": 0, "As": 28, "Sb": 0, "Si": 0, "Ga": 0, "chalcogens": {"S": 100}}, "nominal_atomic_percent": {"As": 28, "S": 72.0}, "method": "One small cell of this glass, which a learned potential quenched from the melt. r²SCAN-D3 in the DFT code relaxed the atoms without spin, in a cell whose volume the potential had set, and HSE06 was run on the result. A gap lies between a cell's highest filled and lowest empty levels at Γ. The gap without tail states leaves about four orbitals per hundred atoms out of each band. The formation energy is from the elements' crystals, with no correction. The quench is many orders of magnitude faster than any real melt's, and the glass has no hydrogen or pores, so a deposited film may be denser or lighter. This composition may crystallise or unmix when it is really melted. In tests r²SCAN-D3 lowered the potential's resting cells by 20 to 75 meV/atom, so the potential's structures are approximate.", "check_against_measurements": "None of these values has been checked against measurements.", "atoms_in_the_cell": {"As": 22, "S": 57}, "shows_crystalline_order": false, "formation_energy_ev_per_atom": -0.012, "r2scan_gap_ev": 1.578, "r2scan_gap_without_tail_states_ev": 2.148, "hse06_gap_ev": 2.216, "hse06_gap_without_tail_states_ev": 2.785, "relaxation": {"converged": true, "steps": 62, "energy_change_ev": -3.58, "largest_force_left_ev_per_angstrom": 0.042}, "structure_from_the_learned_potential": {"cubic_cell_side_angstrom": 12.914, "positions_angstrom": {"As": [[0.468, 12.129, 4.456], [2.099, 5.214, 1.153], [9.373, 4.564, 10.238], [8.302, 3.192, 0.449], [5.799, 3.516, 2.888], [11.811, 5.243, 12.234], [12.215, 10.265, 1.502], [0.708, 7.632, 6.276], [10.801, 3.978, 4.874], [10.397, 9.114, 6.499], [1.222, 8.465, 12.618], [0.202, 1.945, 3.12], [12.299, 4.55, 7.647], [4.405, 12.312, 11.715], [2.444, 5.694, 4.095], [8.096, 5.774, 3.981], [7.857, 12.664, 12.446], [0.221, 12.541, 7.942], [7.385, 1.788, 8.174], [11.227, 0.529, 10.43], [4.869, 1.367, 5.56], [2.903, 10.061, 6.898]], "S": [[3.21, 9.674, 10.077], [7.048, 1.027, 6.064], [11.113, 11.151, 10.056], [12.513, 6.778, 8.09], [2.942, 5.492, 9.766], [1.555, 10.077, 1.263], [0.151, 9.732, 6.715], [6.287, 7.756, 9.14], [8.082, 2.883, 11.108], [5.075, 4.123, 7.625], [0.072, 4.331, 5.497], [11.898, 8.613, 12.892], [5.183, 10.318, 4.909], [8.291, 7.517, 8.615], [4.04, 6.482, 1.28], [11.556, 0.516, 3.972], [8.316, 7.956, 6.623], [5.237, 10.38, 6.955], [7.999, 3.532, 3.596], [5.329, 1.361, 9.092], [10.36, 5.985, 3.942], [7.735, 6.429, 1.813], [11.46, 4.02, 1.257], [6.094, 6.274, 10.614], [7.583, 8.478, 2.08], [12.464, 2.239, 0.926], [0.915, 6.57, 2.695], [1.22, 9.697, 10.67], [11.872, 8.968, 3.399], [0.479, 0.405, 11.198], [1.911, 3.972, 10.749], [6.051, 3.143, 0.656], [4.272, 6.825, 3.272], [2.655, 3.796, 2.824], [8.989, 10.906, 0.524], [1.635, 0.251, 2.792], [4.335, 10.013, 11.731], [2.853, 7.811, 7.06], [4.107, 6.448, 11.139], [9.695, 6.011, 11.96], [11.417, 3.639, 10.681], [8.865, 1.076, 1.065], [4.49, 3.683, 5.713], [10.282, 9.892, 4.346], [1.646, 0.508, 9.521], [3.124, 10.233, 4.643], [11.576, 1.222, 8.293], [7.092, 4.019, 7.62], [9.57, 11.147, 7.129], [7.891, 9.212, 0.155], [2.968, 3.385, 12.328], [5.31, 1.348, 3.353], [1.341, 0.476, 6.17], [5.771, 12.404, 9.869], [5.868, 12.327, 0.539], [10.122, 4.432, 6.99], [9.278, 10.999, 9.154]]}}, "structure_relaxed_by_dft": {"cubic_cell_side_angstrom": 12.914, "positions_angstrom": {"As": [[0.169, 12.354, 4.998], [2.115, 5.918, 1.306], [9.539, 4.864, 10.502], [8.408, 3.241, 0.507], [5.94, 3.731, 2.898], [12.682, 4.841, 12.001], [12.085, 10.834, 1.535], [0.134, 7.228, 6.726], [11.082, 4.153, 5.034], [9.877, 9.207, 6.149], [1.029, 8.785, 12.757], [0.1, 2.05, 3.283], [12.504, 4.187, 8.256], [4.586, 12.198, 11.63], [2.263, 5.333, 4.334], [8.219, 6.118, 4.032], [8.011, 12.629, 12.621], [0.519, 12.532, 8.275], [7.505, 1.59, 8.193], [10.946, 0.324, 10.395], [5.1, 1.351, 5.522], [2.449, 9.466, 6.816]], "S": [[3.339, 9.317, 10.301], [7.299, 1.019, 6.014], [10.704, 10.963, 9.965], [12.601, 6.415, 8.797], [3.152, 6.051, 10.271], [1.408, 10.401, 1.391], [0.27, 9.454, 7.377], [7.207, 7.977, 9.434], [8.25, 3.045, 11.19], [5.104, 3.973, 7.758], [0.344, 4.484, 5.6], [11.765, 9.329, 12.748], [3.876, 10.049, 3.753], [7.145, 7.35, 7.348], [4.261, 6.911, 1.538], [11.403, 0.886, 4.426], [7.575, 9.049, 6.366], [4.977, 8.569, 4.47], [8.142, 3.874, 3.628], [5.408, 1.111, 8.978], [10.485, 6.256, 4.384], [7.924, 6.514, 1.781], [11.631, 3.723, 0.782], [6.706, 6.267, 10.388], [7.075, 8.334, 1.353], [12.509, 1.867, 1.094], [1.176, 6.869, 3.11], [1.448, 9.904, 10.813], [11.747, 9.393, 3.35], [0.172, 0.141, 11.324], [2.61, 4.053, 10.225], [6.15, 3.348, 0.681], [4.639, 6.642, 3.495], [2.55, 4.015, 2.448], [9.092, 10.919, 0.862], [1.416, 0.184, 3.258], [4.603, 9.93, 11.803], [2.44, 7.179, 6.692], [4.864, 6.352, 11.376], [10.156, 6.01, 12.183], [11.611, 3.559, 10.369], [8.868, 1.109, 1.234], [4.732, 3.624, 5.763], [9.751, 9.593, 3.896], [1.495, 0.8, 9.911], [1.981, 9.961, 4.617], [11.518, 0.933, 8.356], [7.135, 3.844, 7.962], [9.878, 11.4, 6.732], [8.344, 9.225, 12.902], [1.75, 3.496, 11.995], [5.471, 1.537, 3.313], [1.484, 0.607, 6.527], [5.85, 12.134, 9.754], [5.941, 12.352, 0.541], [10.448, 4.093, 7.264], [9.155, 11.143, 8.65]]}}, "run_times": ["a learned potential's quench at 0.5 K/ps in LAMMPS, 4 melts to a run, 4 runs (400 atoms): 6,921 to 7,105 s each on 4 vCPUs (AMD EPYC).", "a learned potential's quench of 6 small cells in LAMMPS (79 atoms): 285 s on 4 vCPUs (AMD EPYC).", "r²SCAN-D3 relaxation, 6 runs (78 to 79 atoms): 87 to 812 s each on 16 vCPUs (AMD EPYC, Intel Xeon).", "r²SCAN-D3 single point, 6 runs (78 to 79 atoms): 7 to 19 s each on 16 vCPUs (AMD EPYC, Intel Xeon).", "HSE06 single point, 6 runs (78 to 79 atoms): 14 to 43 s each on 16 vCPUs (AMD EPYC, Intel Xeon)."]}